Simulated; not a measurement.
{"formula": "TiNi5Sb", "space_group": "P4/mmm", "property": "Bader charges", "method": {"name": "r²SCAN, with Bader's analysis of the density", "program": "our DFT code", "known_error": "In our tests on over 100 crystals, our DFT code's and VASP's mean charges of an element differed by 0.01 e in the median, and by about 0.3 e at most, in perchlorates, where our DFT code's match a calculation with all the electrons."}, "notes": ["Sites are numbered by element in the order of the structure's list, and are given only where an element's atoms differ by 0.05 e or more.", "A Bader charge is not an oxidation state: in a salt it's usually smaller, and in an alloy it also counts how the atoms share the space.", "Our own script averages the atoms' charges, and gives any maximum of the density on a bond between two like atoms of a non-metal or metalloid to those atoms.", "Electrons between the atoms, as in an electride, count as an atom's unless the density has a maximum there.", "The values leave out spin–orbit coupling."], "values": {"mean_charges_e": {"Ti": 1.46, "Ni": -0.32, "Sb": 0.16}, "charges_of_unlike_sites_e": {"Ni1": -0.43, "Ni2": -0.3}, "mean_basin_volumes_Å3": {"Ti": 8.8, "Ni": 12.6, "Sb": 20.7}}, "structure": {"cell": {"a": 3.592, "c": 7.189}, "sites": [["Ti", "1a", 0, 0, 0], ["Ni", "1c", 0.5, 0.5, 0], ["Ni", "4i", 0, 0.5, 0.2452], ["Sb", "1d", 0.5, 0.5, 0.5]], "relaxed_in": "r²SCAN", "starting_structure": "a guess, made by putting other elements into a known structure and scaling its cell"}, "ground_state": {"method": "r²SCAN", "program": "our DFT code", "energy_above_hull_meV_per_atom": 99, "magnetic_order": "none"}, "run_times": {"this_property": ["Our DFT code, r²SCAN single point with Bader charges (7 atoms, 968 k-points): 21 s on 4 vCPUs (AMD EPYC)."]}}